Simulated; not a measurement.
{"property": "ideal tensile strength", "host": "Rh2Si", "host_structure": "Co2Si-type", "load": "tension along [0 1 0]", "series": ["Ideal strengths of Co2Si-type Rh2Si", "The ideal strength of Co2Si-type crystals in tension along [0 1 0]"], "definition": "The crystal is stretched along [0 1 0], which is z, with its atoms and the other five stresses relaxed. The x axis is along [1 0 0]. The ideal strength is the first peak of the true stress against the engineering strain, along a path that keeps the cell's periodicity and the symmetry that the load leaves. It is an upper bound for a crystal with no defects, and real ones usually fail far below it.", "method": "r²SCAN, PBEsol and RPBE each relaxed the crystal and followed its own path, in VASP 6.6.1 (a patched build), in a cell of 12 atoms with 648 k-points and Methfessel–Paxton smearing of 0.2 eV. All values are from plane waves to 600 eV and the PAW datasets Rh_sv_GW and Si. Stresses were corrected for the basis's Pulay stress. An optimiser of ours relaxed whatever the load's symmetry leaves free, until what was left should change the stress by about 1% or 0.02 GPa, though a point, even the peak, can be some 6% high where the crystal is about to give way. The highest point was then nudged, within that symmetry, and relaxed again more tightly. A fall of under 2% or 0.12 GPa isn't counted as a peak. The peak is the highest calculated point, so its strain can be off by half a step, and its stress can be about 2% low. The runs had no spin, and at the highest stress a start from parallel moments found no lower state. r²SCAN's path was tested near its highest stress, and further back if it was unstable there. The test took the phonons by finite displacements (Phonopy), at the 2 wavevectors of a supercell of 24 atoms with 192 k-points, and long waves in every direction from the elastic constants under that stress. It misses instabilities at other wavevectors, and any that has healed by that strain. Wavevectors are in the conventional cell's reciprocal vectors. A long wave's stiffness isn't given where a phonon at Γ is imaginary. There is no spin–orbit coupling, zero-point motion or temperature.", "known_errors": "On the cases calculated so far, the main method missed its check against published measurements, most of them taken from abstracts or at second hand: the limit in tension should be at least the strength of the best whiskers, nanowires and sheets, and was 2.4 times that at the median of 31 axes. But it was over 10% below in 5, mostly fcc metals along [1 1 0], whose measurements are themselves doubtful. Over all, the order was right in 84% of the pairs whose measurements differ by over 30%. In a sample of cases, a finer k-mesh with less smearing moved most peaks by under 1%, but several metals' by up to 7%. Where a curve pauses, the mesh can also decide whether that pause counts as the first peak, and so change the value severalfold. Single points in a second code, our DFT code, on the same structures gave most peak stresses within 2%, and all over 1 GPa within 6%. A metal's first slope is less certain than its peak. ", "peak_stress_GPa": {"r2SCAN": 21.2, "PBEsol": 21.6, "RPBE": 18.5}, "agreement": "The methods span 3.1 GPa, or 15% of their mean size.", "strain_at_the_peak_percent": {"r2SCAN": 17.5, "PBEsol": 15.7, "RPBE": 17.5}, "how_the_path_ends": {"r2SCAN, PBEsol and RPBE": "The stress passes through a smooth peak."}, "earlier_instability": "In r²SCAN the path becomes unstable at about 10.3% strain and 16.7 GPa, which is 79% of its highest stress, by a soft phonon at q = (0.5, 0.5, 0). Beyond that the crystal would leave this path. It may fail there, or turn into a less symmetric form that carries more, which wasn't followed.", "peak_stress_over_modulus_under_this_load_r2SCAN": 0.096, "unstrained_crystal": {"space_group": "Pnma (62)", "conventional_cell_to_which_the_indices_refer": {"r2SCAN": {"a_ang": 5.464, "b_ang": 3.922, "c_ang": 7.359}, "PBEsol": {"a_ang": 5.357, "b_ang": 3.923, "c_ang": 7.401}, "RPBE": {"a_ang": 5.531, "b_ang": 3.975, "c_ang": 7.447}}, "modulus_under_this_load_from_the_elastic_constants_r2SCAN_GPa": 220, "the_same_from_a_parabola_through_the_path's_first_three_points_r2SCAN_GPa": 224, "structure_r2SCAN": {"cell_ang": [[5.464, 0.0, 0.0], [0.0, 0.0, 3.922], [0.0, -7.359, 0.0]], "atoms_ang": ["Rh 0.146 -5.120 0.980", "Rh 2.586 -1.440 2.941", "Rh 5.318 -2.239 2.941", "Rh 2.878 -5.919 0.980", "Rh 0.866 -0.514 0.980", "Rh 1.866 -4.193 2.941", "Rh 4.599 -6.845 2.941", "Rh 3.598 -3.166 0.980", "Si 3.955 -0.784 0.980", "Si 4.241 -4.464 2.941", "Si 1.509 -6.575 2.941", "Si 1.223 -2.895 0.980"]}}, "path_r2SCAN": {"columns": ["strain_percent", "stress_GPa", "energy_meV_per_atom", "volume_change_percent", "strain_along_x_percent", "strain_along_y_percent", "the_Rh–Rh_bond_that_stretches_most_ang"], "rows": ["0.0 | 0.01 | 0.0 | 0.0 | 0.0 | 0.0 | 2.81", "1.0 | 2.21 | 0.9 | 0.2 | -0.5 | -0.2 | 2.822", "2.5 | 5.4 | 5.5 | 0.6 | -1.2 | -0.6 | 2.842", "5.0 | 10.2 | 21.2 | 1.4 | -2.2 | -1.3 | 2.882", "7.5 | 13.8 | 44.9 | 2.2 | -3.0 | -2.0 | 2.929", "10.0 | 16.4 | 74.1 | 3.1 | -3.5 | -2.8 | 2.989", "12.5 | 18.5 | 107.4 | 4.1 | -4.0 | -3.7 | 3.062", "15.0 | 20.2 | 143.9 | 5.1 | -4.3 | -4.5 | 3.139", "17.5 | 21.2 | 182.6 | 6.0 | -4.8 | -5.3 | 3.241", "18.2 | 21.2 | 193.3 | 6.1 | -4.9 | -5.6 | 3.28", "18.8 | 21.0 | 202.3 | 6.3 | -4.9 | -5.9 | 3.324", "19.4 | 20.8 | 211.9 | 6.4 | -5.0 | -6.2 | 3.367", "20.0 | 19.5 | 220.6 | 6.2 | -4.7 | -7.1 | 3.493"]}, "tests_of_stability_r2SCAN": {"columns": ["strain_percent", "lowest_phonon", "stiffness_of_the_softest_long_wave_GPa"], "rows": ["10.0 | 0.38 THz at q = (0.5, 0.5, 0) | 34.5", "12.5 | 1.41i THz at Γ | –", "15.0 | 2.28i THz at Γ | –", "17.5 | 2.90i THz at Γ | –"]}, "path_PBEsol_strain_percent_and_stress_GPa": "0.0 -0.04; 1.0 2.36; 2.5 5.8; 5.0 10.9; 7.5 14.9; 10.0 17.8; 12.5 20.0; 15.0 21.6; 15.7 21.6; 16.2 21.6; 16.9 21.1; 17.5 18.6", "path_RPBE_strain_percent_and_stress_GPa": "0.0 0.0; 1.0 1.94; 2.5 4.7; 5.0 8.84; 7.5 12.0; 10.0 14.4; 12.5 16.3; 15.0 17.7; 17.5 18.5; 18.8 18.2; 20.0 17.1", "at_the_highest_stress_r2SCAN": {"space_group": "Pnma (62)", "stresses_xx_yy_zz_yz_xz_xy_GPa_tension_positive": [0.01, 0.04, 21.2, 0.0, 0.0, 0.0], "bonds_in_the_cell_with_their_lengths_unstrained_and_here_ang": ["4 Rh–Rh: 2.81 to 3.24", "8 Rh–Si: 2.48 to 2.78", "8 Rh–Si: 2.80 to 3.08", "8 Rh–Si: 2.44 to 2.64", "8 Rh–Rh: 2.77 to 2.93", "8 Rh–Rh: 2.80 to 2.84", "4 Rh–Rh: 2.85 to 2.84", "2 more sets", "4 Rh–Si: 2.41 to 2.32", "4 Rh–Rh: 2.85 to 2.66", "4 Rh–Si: 2.47 to 2.27"], "structure": {"cell_ang": [[5.204, 0.0, 0.0], [0.0, 0.0, 4.608], [0.0, -6.969, 0.0]], "atoms_ang": ["Rh 0.047 -4.942 1.152", "Rh 2.555 -1.457 3.456", "Rh 5.157 -2.027 3.456", "Rh 2.649 -5.512 1.152", "Rh 0.915 -0.679 1.152", "Rh 1.686 -4.163 3.456", "Rh 4.288 -6.290 3.456", "Rh 3.517 -2.806 1.152", "Si 3.793 -0.505 1.152", "Si 4.013 -3.990 3.456", "Si 1.411 -6.463 3.456", "Si 1.191 -2.979 1.152"]}}, "run_times": ["r²SCAN relaxation of the crystal, in VASP (12 atoms): 3,504 s on 32 vCPUs (AMD EPYC).", "r²SCAN relaxations along the path, in VASP, 5 runs (12 atoms): 1,146 to 2,540 s each on 32 vCPUs (AMD EPYC).", "r²SCAN single point at the peak, and a trial of moments, in VASP (12 atoms): 966 s on 32 vCPUs (AMD EPYC).", "r²SCAN phonons and stiffness of the unstrained crystal, in VASP (24 atoms): 9,177 s on 32 vCPUs (AMD EPYC).", "r²SCAN phonons and stiffness of the strained crystal, in VASP, 4 runs (24 atoms): 10,916 to 16,802 s each on 32 vCPUs (AMD EPYC).", "PBEsol relaxation of the crystal, in VASP (12 atoms): 692 s on 32 vCPUs (AMD EPYC).", "PBEsol relaxations along the path, in VASP, 3 runs (12 atoms): 1,054 to 1,309 s each on 32 vCPUs (AMD EPYC, Intel Xeon).", "RPBE relaxation of the crystal, in VASP (12 atoms): 520 s on 32 vCPUs (Intel Xeon).", "RPBE relaxations along the path, in VASP, 3 runs (12 atoms): 414 to 1,402 s each on 32 vCPUs (AMD EPYC)."]}